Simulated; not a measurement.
{"property": "ideal strength in uniaxial strain", "host": "PtAl2", "host_structure": "fluorite-type", "load": "uniaxial strain normal to (1 1 1)", "series": ["Ideal strengths of fluorite-type PtAl2", "The ideal strength of fluorite-type crystals in uniaxial strain normal to (1 1 1)"], "definition": "The crystal is stretched along z, the normal to (1 1 1), with that plane's lattice held, as in a film on a rigid substrate. Its atoms relax, and its planes may slide. The x axis is along [1 -1 0]. The ideal strength is the first peak of the true stress against the engineering strain, along a path that keeps the cell's periodicity and the symmetry that the load leaves. It is an upper bound for a crystal with no defects, and real ones usually fail far below it.", "method": "r²SCAN, PBEsol and RPBE each relaxed the crystal and followed its own path, in VASP 6.6.1 (a patched build), in a cell of 3 atoms with 2,744 k-points and Methfessel–Paxton smearing of 0.2 eV. All values are from plane waves to 600 eV and the PAW datasets Pt_sv_GW and Al. Stresses were corrected for the basis's Pulay stress. An optimiser of ours relaxed whatever the load's symmetry leaves free, until what was left should change the stress by about 1% or 0.02 GPa, though a point, even the peak, can be some 6% high where the crystal is about to give way. The highest point was then nudged, within that symmetry, and relaxed again more tightly. A fall of under 2% or 0.12 GPa isn't counted as a peak. The peak is the highest calculated point, so its strain can be off by half a step, and its stress can be about 2% low. The runs had no spin, and at the highest stress a start from parallel moments found no lower state. r²SCAN's path was tested near its highest stress, and further back if it was unstable there. The test took the phonons by finite displacements (Phonopy), at the 8 wavevectors of a supercell of 24 atoms with 200 k-points, and long waves in every direction from the elastic constants under that stress. It misses instabilities at other wavevectors, and any that has healed by that strain. Wavevectors are in the conventional cell's reciprocal vectors. There is no spin–orbit coupling, zero-point motion or temperature.", "known_errors": "Values of this sort haven't been checked against measurements. In a sample of cases, a finer k-mesh with less smearing moved most peaks by under 1%, but several metals' by up to 7%. Where a curve pauses, the mesh can also decide whether that pause counts as the first peak, and so change the value severalfold. Single points in a second code, our DFT code, on the same structures gave most peak stresses within 2%, and all over 1 GPa within 6%. A metal's first slope is less certain than its peak. ", "peak_stress_GPa": {"r2SCAN": 22.7, "PBEsol": 21.6, "RPBE": 19.1}, "agreement": "The methods span 3.6 GPa, or 17% of their mean size.", "strain_at_the_peak_percent": {"r2SCAN": 21.0, "PBEsol": 21.0, "RPBE": 19.8}, "how_the_path_ends": {"r2SCAN, PBEsol and RPBE": "The stress passes through a smooth peak."}, "earlier_instability": "In r²SCAN no tested phonon or long wave is clearly unstable at a strain of 18.0%, where the stress is 98% of its highest.", "peak_stress_over_modulus_under_this_load_r2SCAN": 0.109, "unstrained_crystal": {"space_group": "Fm-3m (225)", "conventional_cell_to_which_the_indices_refer": {"r2SCAN": {"a_ang": 5.899}, "PBEsol": {"a_ang": 5.896}, "RPBE": {"a_ang": 5.977}}, "modulus_under_this_load_from_the_elastic_constants_r2SCAN_GPa": 210, "the_same_from_a_parabola_through_the_path's_first_three_points_r2SCAN_GPa": 212, "structure_r2SCAN": {"cell_ang": [[-2.086, -1.204, 3.406], [2.086, -1.204, 3.406], [0.0, 2.408, 3.406]], "atoms_ang": ["Pt 0.000 0.000 0.000", "Al 0.000 0.000 2.554", "Al 0.000 0.000 7.663"]}}, "path_r2SCAN": {"columns": ["strain_percent", "stress_GPa", "energy_meV_per_atom", "volume_change_percent", "the_Pt–Al_bond_that_stretches_most_ang"], "rows": ["0.0 | 0.0 | 0.0 | 0.0 | 2.554", "1.2 | 2.45 | 1.6 | 1.2 | 2.573", "3.0 | 5.8 | 9.7 | 3.0 | 2.602", "6.0 | 10.8 | 36.5 | 6.0 | 2.655", "9.0 | 15.0 | 78.2 | 9.0 | 2.714", "12.0 | 18.3 | 131.9 | 12.0 | 2.777", "15.0 | 20.8 | 194.7 | 15.0 | 2.846", "18.0 | 22.3 | 263.9 | 18.0 | 2.929", "21.0 | 22.7 | 336.3 | 21.0 | 3.027", "24.0 | 22.0 | 408.3 | 24.0 | 3.137"]}, "tests_of_stability_r2SCAN": {"columns": ["strain_percent", "lowest_phonon", "stiffness_of_the_softest_long_wave_GPa"], "rows": ["18.0 | 0.79 THz at q = (1, 0, 0) | 11.1"]}, "path_PBEsol_strain_percent_and_stress_GPa": "0.0 -0.01; 1.2 2.36; 3.0 5.6; 6.0 10.4; 9.0 14.5; 12.0 17.6; 15.0 19.9; 18.0 21.3; 21.0 21.6; 22.5 21.2; 24.0 20.7", "path_RPBE_strain_percent_and_stress_GPa": "0.0 0.01; 1.2 2.13; 3.0 5.03; 6.0 9.39; 9.0 13.0; 12.0 15.7; 15.0 17.8; 18.0 18.9; 19.8 19.1; 21.0 19.0; 22.5 18.5; 24.0 17.9", "at_the_highest_stress_r2SCAN": {"space_group": "R-3m (166)", "stresses_xx_yy_zz_yz_xz_xy_GPa_tension_positive": [12.7, 12.7, 22.7, 0.0, 0.0, 0.0], "bonds_in_the_cell_with_their_lengths_unstrained_and_here_ang": ["2 Pt–Al: 2.55 to 3.03", "3 Al–Al: 2.95 to 3.25", "3 Al–Al: 2.95 to 3.09", "6 Pt–Al: 2.55 to 2.65"], "structure": {"cell_ang": [[-2.086, -1.204, 4.121], [2.086, -1.204, 4.121], [0.0, 2.408, 4.121]], "atoms_ang": ["Pt 0.000 0.000 0.000", "Al 0.000 0.000 3.027", "Al 0.000 0.000 9.336"]}}, "run_times": ["r²SCAN relaxation of the crystal, in VASP (3 atoms): 270 s on 16 vCPUs (AMD EPYC).", "r²SCAN relaxations along the path, in VASP (3 atoms): 1,003 s on 16 vCPUs (Intel Xeon).", "r²SCAN single point at the peak, and a trial of moments, in VASP (3 atoms): 249 s on 16 vCPUs (AMD EPYC).", "r²SCAN phonons and stiffness of the unstrained crystal, in VASP (24 atoms): 1,418 s on 32 vCPUs (AMD EPYC).", "r²SCAN phonons and stiffness of the strained crystal, in VASP (24 atoms): 3,541 s on 32 vCPUs (AMD EPYC).", "PBEsol relaxation of the crystal, in VASP (3 atoms): 20 s on 16 vCPUs (Intel Xeon).", "PBEsol relaxations along the path, in VASP (3 atoms): 367 s on 16 vCPUs (AMD EPYC).", "RPBE relaxation of the crystal, in VASP (3 atoms): 33 s on 16 vCPUs (AMD EPYC).", "RPBE relaxations along the path, in VASP (3 atoms): 383 s on 16 vCPUs (AMD EPYC)."]}